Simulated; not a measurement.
{"reaction": "GeCl4 + CH3CH(CH3)OH → GeCl3OCH(CH3)2 + HCl", "what": "Protolysis in the gas: the CH3CH(CH3)O of CH3CH(CH3)OH takes the place of Cl on Ge, and that leaves with its H.", "about": "One reaction of two uncharged molecules in the gas. The first is a precursor for atomic layer or chemical vapour deposition, a fragment of one or the product of its earlier exchanges, and the other a co-reactant, etchant, by-product or radical that it may meet. Such reactions run where doses overlap, and are only analogues of those on a surface. The reaction was listed by rule, so the same pair may react faster in another way, and its molecules may never have been made. Each is taken as a monomer, though some, such as BH3 and many of Al's, dimerise. Formulas show which atoms are joined, and no multiple bonds.", "method": {"program": "PySCF 2.15.1, in Gaussian basis sets with density fitting. Elements beyond Kr have scalar-relativistic core potentials, and lighter ones no relativity.", "search": "The learned potential OrbMol-v2 searched each molecule's shapes, conformers and spins. It sought the path from random guesses with the bonds half made, and by drawing the free molecules together, and followed each saddle down on both sides. Isomers of one complex are taken to interconvert freely.", "structures": "The lowest few forms of each molecule and the lowest path's saddles were relaxed in ωB97X-D3(BJ), in def2-TZVP with def2-SVP on C and H. So were that path's intermediates, and the reactants' complex and the deepest one where the potential binds them by over 34 kJ/mol, in one whole spin. That functional also gave the harmonic vibrations (by finite differences), the dipoles, the Mayer bond orders and the Hirshfeld charges, whose free atoms are spherical, spin-restricted Hartree–Fock ones.", "energies": "Single points on those structures in def2-TZVPD, with no counterpoise correction. ωB97M-V is the main method, and each molecule has the spin that is lowest in it. Open shells are unrestricted, and so is a singlet saddle, pair's complex or molecule with a partly filled d shell, where ωB97X-D3(BJ) finds that lower. Those states were tested for stability only in that functional, from which the others start. The d⁰ molecules of Cr, Ru and Os were tested too, unless a doubt says otherwise, but are taken as open shells only where all four functionals prefer that by 8 kJ/mol or more, since exact exchange favours it. Other singlet molecules are restricted and untested. r²SCAN has no exact exchange, and usually puts barriers too low. Spin–orbit coupling is left out, but for the levels of free O, OH and halogen atoms, which are from separate first-order PBE0 runs in our DFT code.", "CCSD(T)": "On restricted Hartree–Fock orbitals with a frozen core, in def2-TZVPP, plus MP2's change on going to def2-QZVPP. It isn't extrapolated to a complete basis. Transition metals' outer s and p shells, and the d shells of Ga to Br and In to I, are correlated in these valence bases with no counterpoise correction, which overbinds their saddles and complexes (by up to 26 kJ/mol, or 39%, in a few tests in MP2).", "thermal_terms": "Ideal gases at 1 bar, of rigid rotors with unscaled harmonic vibrations, each in one conformer. The entropy of modes under about 100 cm⁻¹ is damped by Grimme's formula. All the methods share these terms.", "rates": "Transition-state theory from the free reactants over each saddle, with Eckart's tunnelling. That is in series with their meeting, as hard spheres 5 Å across, and with the products' parting, by detailed balance with such a meeting (or for a single product, with its falling apart at kT/h). They're forward rates, in the limit of high pressure, with any complex in a steady state. An error of 10 kJ/mol changes one eightfold at 300 °C. The shared entropies' error can be tenfold too, and isn't in the spread."}, "known_errors": ["Against measurements on small molecules, ωB97M-V missed three of our five marks. Its reaction enthalpies are off by 7 kJ/mol on average (8%) in 27 cases with no transition metal, which passed, and by 20 (24%) in 14 with one, which missed. Its 16 rates of abstraction are off threefold on average, which passed. Its 12 other rates are off twentyfold, and their changes between like cases by 106%, which missed. The worst are its only two of transition metals: Ti(NMe2)4 with NH3 is ten million times too slow, for no known reason, and Fe(CO)4 with H2, which changes spin, 20,000 times too fast. Its 20 activation energies are off by 7 kJ/mol (42%), which missed. In that order CCSD(T), which lacks that Ti case, is off by 6%, 16%, elevenfold, eightfold and 21%. Four more cases have no calculated rate. Nearly all the rates are of silanes and germanes, and none is of Mo, W, Ru, Rh or Ir, nor of an exchange between centres, a silylation, an addition to an oxo or a transfer of O.", "In 47 random cases with a rate, most of them small, a separate search from other random starts gave one over ten times higher in 1 (2%), by 300,000 times, and over ten times lower in 2.", "DFT refines only the potential's lowest saddle for a stage, unless that fails. "], "molecules": {"GeCl4": {"spin": "singlet", "reacting_bonds": ["Ge–Cl 2.11 Å, order 1.12"], "charges_e": ["Ge +0.42"], "dipole_D": 0.0, "symmetry_number": 12}, "CH3CH(CH3)OH": {"spin": "singlet", "reacting_bonds": ["H–O 0.96 Å, order 0.98"], "dipole_D": 1.7, "symmetry_number": 1}, "GeCl3OCH(CH3)2": {"spin": "singlet", "reacting_bonds": ["Ge–O 1.73 Å, order 1.12"], "charges_e": ["Ge +0.48"], "dipole_D": 2.09, "symmetry_number": 1}, "HCl": {"spin": "singlet", "reacting_bonds": ["H–Cl 1.28 Å, order 0.99"], "dipole_D": 1.26, "symmetry_number": 1}}, "reaction_enthalpy_at_298_K_kJ_mol": {"ωB97M-V": 12.5, "PW6B95-D3(BJ)": 16.3, "PBE0-D3(BJ)": 18.2, "r²SCAN-D4": 12.4, "CCSD(T)": 6.3, "range": "11.9 kJ/mol, 91% of their mean size", "signs": "agree"}, "of_which_zero_point_kJ_mol": -10.4, "reaction_entropy_at_298_K_J_mol_K": -17.6, "ωB97M-V_reaction_free_energy_at_1_bar_kJ_mol": {"100 °C": 19.9, "200 °C": 22.6, "300 °C": 25.5, "400 °C": 28.3}, "paths": [{"whole_spin": "singlet", "tries": 160, "path": "The lowest found. A lower one may exist.", "stages": [{"saddle_between": "the reactants' complex and the products' complex, by descents on the potential, whose saddle is like this one", "imaginary_mode_cm-1": "312i", "enthalpy_over_the_free_reactants_at_298_K_kJ_mol": {"ωB97M-V": 56.6, "PW6B95-D3(BJ)": 60.2, "PBE0-D3(BJ)": 53.0, "r²SCAN-D4": 46.0, "CCSD(T)": 60.4, "range": "14.4 kJ/mol, 26% of their mean size", "signs": "agree"}, "of_which_zero_point_kJ_mol": -5.2, "entropy_at_298_K_J_mol_K": -173.0, "parting": ["Ge–Cl 2.76 Å, order 0.40", "H–O 1.13 Å, order 0.53"], "forming": ["Ge–O 1.85 Å, order 0.77", "H–Cl 1.62 Å, order 0.45"], "charge_on_the_first_reactants_atoms_e": -0.2, "structure_Å": "Cl 0.00 0.00 0.00; Ge 1.31 -0.91 -1.37; Cl 1.61 0.65 -2.82; Cl 1.75 -2.76 0.63; Cl 0.57 -2.51 -2.52; C 5.40 -0.74 -0.42; H 6.19 0.01 -0.32; H 5.66 -1.42 -1.24; H 5.35 -1.32 0.52; C 4.08 -0.05 -0.70; H 4.12 0.49 -1.66; C 3.61 0.87 0.41; H 2.67 1.37 0.15; H 3.45 0.30 1.35; H 4.37 1.64 0.60; O 3.09 -1.12 -0.92; H 2.89 -1.87 -0.10"}]}], "rates": {"°C": [100, 200, 300, 400], "log10_rate_constant_cm3_per_molecule_and_s": {"ωB97M-V": [-23.5, -21.7, -20.6, -19.7], "PW6B95-D3(BJ)": [-24.0, -22.1, -20.9, -20.0], "PBE0-D3(BJ)": [-23.0, -21.3, -20.2, -19.5], "r²SCAN-D4": [-22.0, -20.6, -19.6, -18.9], "CCSD(T)": [-24.0, -22.1, -20.9, -20.0], "range": [2.0, 1.5, 1.3, 1.1]}, "ωB97M-V_log10_chance_per_collision": [-14.0, -12.3, -11.2, -10.4], "ωB97M-V_limited_at_300_°C_by": "a saddle", "ωB97M-V_tunnelling_factor_at_the_highest_saddle": [1.1, 1.0, 1.0, 1.0]}, "run_times": ["search over shapes, conformers and spins, with the learned potential OrbMol-v2, 4 runs (2 to 15 atoms): 10 to 38 s each on 4 vCPUs (AMD EPYC).", "ωB97X-D3(BJ) relaxations and vibrations, and single points in four functionals, in PySCF, 2 runs (5 to 15 atoms): 176 to 1,125 s each on 8 vCPUs (AMD EPYC).", "ωB97X-D3(BJ) relaxations and vibrations, and single points in four functionals, in PySCF, 2 runs (2 to 12 atoms): 8 to 201 s each on 4 vCPUs (AMD EPYC).", "search for a reaction's path, with the learned potential OrbMol-v2, 2 runs (17 atoms): 388 to 409 s each on 16 vCPUs (AMD EPYC, Intel Xeon).", "ωB97X-D3(BJ) saddle search and vibrations, and single points in four functionals, in PySCF (17 atoms): 1,192 s on 16 vCPUs (AMD EPYC).", "CCSD(T) in a triple-zeta basis, and MP2 in that and a quadruple-zeta one, in PySCF, 2 runs (15 to 17 atoms): 3,066 to 5,567 s each on 32 vCPUs (Intel Xeon).", "CCSD(T) in a triple-zeta basis, and MP2 in that and a quadruple-zeta one, in PySCF, 2 runs (5 to 12 atoms): 247 to 253 s each on 8 vCPUs (AMD EPYC, Intel Xeon).", "CCSD(T) in a triple-zeta basis, and MP2 in that and a quadruple-zeta one, in PySCF (2 atoms): 4 s on 4 vCPUs (AMD EPYC)."]}